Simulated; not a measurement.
{"property": "nucleation of a metal on a surface: a small cluster, flat against heaped", "metal": "Al", "atoms": 4, "substrate": "bare β-Si₃N₄(0001)", "series": ["Al clusters on bare β-Si₃N₄(0001), by the number of atoms", "Clusters of 4 atoms on bare β-Si₃N₄(0001), by the metal", "Clusters of 4 Al atoms, by the substrate"], "slab": "The slab was cut from the bulk crystal, with five atomic planes. Its lowest layers are held at the bulk's places, and their cut bonds are capped with H. Its top was annealed with the learned potential PET-MAD-S 1.6, and r²SCAN+rVV10 then chose among several forms. Its cell has 123 atoms. This is the cleaved face, whose threefold Si and twofold N atoms have states in the gap. The crystal's own narrow channels run straight through the slab, to its held back. So a structure in which the slab's atoms have moved far can count some of that gain as binding.", "method": "Plane-wave PAW DFT, with a dipole correction, a 2×2 k-mesh and 0.03 eV of Gaussian smearing, from which the energies are extrapolated to none. r²SCAN+rVV10 (cutoff 510 eV) chose the structures. PBEsol (510 eV) and rev-vdW-DF2 (510 eV) relaxed those again wherever they give a value, with no wider search. All are on r²SCAN+rVV10's lattice. HSE06+D3(BJ) (510 eV) gives single points on r²SCAN+rVV10's structures. In the DFT code each final energy had a search for lower electronic states with collinear spins, which doesn't try every magnetic order. There is no spin–orbit, zero-point or thermal term, and no vibrations were calculated. The free atom is in each method's lowest state, which needn't be the real atom's.", "search": "The learned potentials PET-MAD-S v1.6.0 and PET-OMat-S v1.0.0 (with D3) and a third one relaxed 450 random, grown and altered starts, and any that split or came within 4.3 Å of its periodic image was dropped. r²SCAN+rVV10 at 450 eV on a 1×1 k-mesh shifted off Γ began to relax 12 of their low structures, and went on with 5, of which 3 had the full settings. A potential also chose some of the relaxations' steps, but every structure here ends on DFT's own forces (at most 0.06 eV/Å, or 0.08 in the other relaxed methods).", "definitions": "A cluster is heaped if an atom sits on top of others, or stands over 1.2 Å above one and clearly further from the slab, so an upright one counts. Any other is called flat, and can be tilted, puckered or even three-dimensional. Either may be a saddle. One under which a bond of the slab has parted counts apart, as reacted. Reactions, alloying and defects weren't searched for. But for their difference, the energies are of the lower of flat and heaped, and a positive binding is a gain.", "known_errors": "This method missed our own marks against measurements. In r²SCAN+rVV10, dimers' binding on metals had a median error of 47% (0.09 eV; always guessing the measured median gives 34%), too strong in 6 of 14, with the right sign in 10 of 11 changes over 0.1 eV. Lone atoms' binding, nearly all on metals, had a median error of 26% (0.53 eV; always guessing the measured median gives 15%), too strong in 21 of 26, with the right sign in 48 of 62 changes over 0.1 eV. Whether the flat cluster of six is the lower gave the observed wetting in 50 of 59 pairs, and wrongly said 'wets' in 9 and 'does not wet' in 0, while guessing that metals alone are wetted gets 50. No nitride, silica or passivated face was among these. A search of twice the effort from another seed, on 25 random pairs of this sort, ended over 0.1 eV lower for 8 of 129 structures and as much higher for 1 (by at most 1.2 eV, or 11% of that one's binding against free atoms). It found 6 forms that the first hadn't, and missed 3. With a denser mesh (and a metal one layer thicker) or a wider sheet, the binding per atom of 12 clusters of four against free atoms moved by at most 0.09 eV (2%). Heaped less flat moved by at most 0.11 eV (10% of its mean size), but for one case whose new search missed the lowest heap, by 2.0 eV.", "doubts": ["Some of these results are doubtful; see the notes after them."], "energies_eV": {"heaped less flat, for the whole cluster (positive if flat is lower)": {"r²SCAN+rVV10": 0.56, "HSE06+D3(BJ)": 0.4}, "binding per atom, against lone adatoms": {"r²SCAN+rVV10": -0.67, "HSE06+D3(BJ)": -0.56}, "binding of the last atom, against a lone adatom": {"r²SCAN+rVV10": -1.3}, "energy per atom over the bulk metal": {"r²SCAN+rVV10": -0.77}, "binding per atom, against free atoms": {"r²SCAN+rVV10": 4.51, "HSE06+D3(BJ)": 4.54}, "binding against two clusters, of 2 and 2 atoms": {"r²SCAN+rVV10": 0.47, "HSE06+D3(BJ)": 0.42}}, "agreement_on_the_sign": {"heaped less flat, for the whole cluster (positive if flat is lower)": "all 2 methods agree", "binding per atom, against lone adatoms": "all 2 methods agree"}, "changes_of_form": ["In PBEsol the flat cluster fell apart.", "In rev-vdW-DF2 the flat cluster fell apart."], "structures_in_r²SCAN+rVV10": {"surface_cell_ang": [[13.16, 0.0], [-6.58, 11.4]], "flat": {"shape": "planar", "raised_atoms": 0, "distances_between_neighbours_ang": [2.74, 2.79, 3.07], "each_atom's_nearest_in_the_slab_ang": ["N 1.88", "N 1.85", "N 1.89", "N 2.09, N 2.15, N 2.24"], "heights_over_the_clean_slab's_highest_atom_but_H_ang": [1.24, 1.08, 1.18, 0.55], "largest_move_of_a_slab_atom_but_H_ang": 0.45, "bader_charge_e": 5.12, "atoms'_Hirshfeld_moments_muB": [0.6, 0.0, 0.3, 0.1], "moment_of_the_cell_muB": 2.0, "highest_filled_and_lowest_empty_level_on_the_mesh_from_the_vacuum_eV": [-4.49, -3.56], "binding_within_the_cluster_lifted_off_and_frozen_eV": 4.86, "binding_of_that_frozen_cluster_to_the_slab_eV": 13.19, "distance_to_its_periodic_image_ang": 7.6, "atoms_from_its_middle_ang": ["Al -0.36 2.80 0.23", "Al 1.98 1.28 0.07", "Al -0.24 -0.84 0.16", "Al -1.38 -3.25 -0.46"], "nearest_slab_atoms_ang": ["N 2.74 0.22 -1.24", "N 0.51 3.55 -1.26", "N -1.20 -0.12 -1.29", "N 0.39 -4.01 -1.26", "N -1.45 -2.61 -2.52", "N -3.47 -3.60 -1.20", "Si 1.76 -1.18 -1.20", "Si 2.25 3.37 -1.19", "Si -1.86 1.47 -1.19", "Si -0.43 -4.06 -2.77", "Si -3.20 -2.76 -2.68", "Si -0.76 -0.97 -2.70", "Si -0.45 3.62 -2.69", "Si 3.39 1.01 -2.65", "N -1.49 -5.39 -2.76", "Si -1.84 -6.27 -1.25", "N 2.72 2.62 -2.72", "N 0.94 -1.27 -2.77", "N -1.50 2.24 -2.74"]}, "heaped": {"shape": "three-dimensional", "raised_atoms": 1, "distances_between_neighbours_ang": [2.45, 2.56, 2.85, 2.86, 3.16, 3.45], "each_atom's_nearest_in_the_slab_ang": ["N 1.84", "N 1.82", "Si 3.44", "N 1.84"], "heights_over_the_clean_slab's_highest_atom_but_H_ang": [1.03, 1.16, 2.97, 1.16], "largest_move_of_a_slab_atom_but_H_ang": 0.42, "atoms'_Hirshfeld_moments_muB": [0.0, 0.0, 0.0, 0.0], "moment_of_the_cell_muB": 0.0, "highest_filled_and_lowest_empty_level_on_the_mesh_from_the_vacuum_eV": [-5.14, -3.69], "binding_within_the_cluster_lifted_off_and_frozen_eV": 6.09, "binding_of_that_frozen_cluster_to_the_slab_eV": 11.4, "distance_to_its_periodic_image_ang": 10.2, "atoms_from_its_middle_ang": ["Al -0.97 1.47 -0.55", "Al -1.12 -1.39 -0.42", "Al 0.36 -0.64 1.39", "Al 1.73 0.56 -0.42"], "nearest_slab_atoms_ang": ["N -2.18 -0.98 -1.84", "N 2.04 -0.55 -1.85", "N -0.35 2.66 -1.80", "Si -2.83 0.64 -1.78", "Si 1.38 2.55 -1.78", "Si 0.97 -1.89 -1.77", "Si -1.69 -1.81 -3.28", "Si 2.54 0.24 -3.29", "Si -1.34 2.83 -3.23", "N -2.40 1.43 -3.29", "N 0.05 -1.96 -3.27", "N 1.86 1.84 -3.31"]}}, "states_in_HSE06+D3(BJ)": {"flat": {"moment_of_the_cell_muB": 2.0, "highest_filled_and_lowest_empty_level_on_the_mesh_from_the_vacuum_eV": [-4.64, -3.46]}, "heaped": {"moment_of_the_cell_muB": 0.0, "highest_filled_and_lowest_empty_level_on_the_mesh_from_the_vacuum_eV": [-5.35, -3.44]}, "clean slab": {"band_edges_from_the_vacuum_on_a_3x3_mesh_through_Gamma_eV": [-6.75, -3.02]}, "D3's_part_of_heaped_less_flat_which_can_jump_with_coordination_eV": 0.1}, "lone_adatom": {"binding_against_the_free_atom_eV": {"r²SCAN+rVV10": 5.18, "PBEsol": 4.87, "rev-vdW-DF2": 4.49, "HSE06+D3(BJ)": 5.1}, "in_r²SCAN+rVV10": {"each_atom's_nearest_in_the_slab_ang": ["N 1.87, N 1.87, N 1.87"], "heights_over_the_clean_slab's_highest_atom_but_H_ang": [-0.25], "largest_move_of_a_slab_atom_but_H_ang": 0.54, "bader_charge_e": 2.46, "atoms'_Hirshfeld_moments_muB": [0.1], "moment_of_the_cell_muB": 3.0, "highest_filled_and_lowest_empty_level_on_the_mesh_from_the_vacuum_eV": [-5.35, -3.2]}}, "free_atom's_unpaired_electrons": {"r²SCAN+rVV10": 1.0, "PBEsol": 1.0, "rev-vdW-DF2": 1.0, "HSE06+D3(BJ)": 1.0}, "bulk_metal_cohesive_energy_eV": {"r²SCAN+rVV10": 3.74, "PBEsol": 3.81, "rev-vdW-DF2": 3.35}, "clean_slab_in_r²SCAN+rVV10": {"band_edges_from_the_vacuum_on_a_3x3_mesh_through_Gamma_eV": [-6.19, -3.34]}, "other_runs": "Those of the lone adatom, the clean slab and the other references are in this pair's record of two atoms, and each smaller cluster's in its own.", "notes_on_the_results": {"doubts": ["The program questioned the state or energy of the lone adatom in r²SCAN+rVV10 (unconfirmed_state) and the lone adatom in HSE06+D3(BJ) (unconfirmed_state)."]}, "run_times": ["relaxations with a learned potential, and not DFT, 5 runs (127 atoms): 1 to 33 s each on one shared H100.", "search for a cluster's structures on the learned potential PET-MAD-S v1.6.0 (127 atoms): 1,646 s on 8 vCPUs (AMD EPYC).", "search for a cluster's structures on the learned potential PET-OMat-S v1.0.0 (127 atoms): 581 s on 8 vCPUs (Intel Xeon).", "r²SCAN+rVV10 points of a first look at a cluster, in the DFT code, 6 runs (127 atoms): 92 to 345 s each on 8 vCPUs (AMD EPYC, AMD EPYC 9755, Intel Xeon).", "r²SCAN+rVV10 points of a first look at a cluster (first steps chosen on PET-MAD-S v1.6.0, corrected to them), in the DFT code, 3 runs (127 atoms): 124 to 304 s each on 8 vCPUs (AMD EPYC, AMD EPYC 9755).", "r²SCAN+rVV10 points of a first look at a cluster (first steps chosen on PET-OMat-S v1.0.0, corrected to them), in the DFT code, 3 runs (127 atoms): 172 to 227 s each on 8 vCPUs (AMD EPYC, AMD EPYC 9755).", "r²SCAN+rVV10 points that relax a cluster, in the DFT code, 4 runs (127 atoms): 27 to 216 s each on 8 vCPUs (AMD EPYC, Intel Xeon).", "r²SCAN+rVV10 points that relax a cluster (first steps chosen on PET-MAD-S v1.6.0, corrected to them), in the DFT code (127 atoms): 68 s on 8 vCPUs (AMD EPYC).", "r²SCAN+rVV10 points that relax a cluster, with the search for lower states, in the DFT code, 3 runs (127 atoms): 377 to 1,704 s each on 16 vCPUs (AMD EPYC 9755, Intel Xeon 6975P-C).", "PBEsol points that relax a cluster, with the search for lower states, in the DFT code, 2 runs (127 atoms): 102 to 586 s each on 16 vCPUs (AMD EPYC).", "rev-vdW-DF2 points that relax a cluster, with the search for lower states, in the DFT code, 2 runs (127 atoms): 398 to 463 s each on 16 vCPUs (AMD EPYC, Intel Xeon).", "HSE06+D3(BJ) single point of a cluster on its slab, with the search for lower states, in the DFT code, 2 runs (127 atoms): 39 to 81 s each on one H100.", "r²SCAN+rVV10 single points of a cluster lifted off its slab, with the search for lower states, in the DFT code, 2 runs (4 atoms): 266 to 295 s each on 8 vCPUs (AMD EPYC)."]}